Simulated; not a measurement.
{"material": "P6₃/mmc InGaO₃(0001) on C2/c BiO₂(100)", "family": "junctions of semiconductors and insulators", "design": {"substrate": "BiO2", "film": "InGaO3", "fit": 1}, "method": "One abrupt interface between two stoichiometric slabs in vacuum, at 0 K, with the film strained to the substrate. Indices are on the axes of each space group's standard setting. Each crystal was relaxed beforehand in r²SCAN+rVV10 in VASP. The learned potential PET-MAD ranked its faces and endings, and with D3 chose the arrangement, and but for magnetic metals and some other magnets set the film's thinning and inner displacements and each slab's far face, which DFT holds as they are. r²SCAN+rVV10 in our DFT code (PAW, 480 eV, dipole correction) relaxed up to 6 Å on each side of the interface, and the same atoms of each slab alone, for up to three pairs of endings. The values are those of the pair with the highest work of separation less the cost of its two cuts, which is the potential's less what the bare slabs gain in DFT. Band edges are those of the unstrained bulk crystals in HSE06, plus any spin–orbit shift from r²SCAN in VASP, lined up by the atoms' potentials in each slab's middle, and followed to the interface along any field there.", "check_against_measurements": {"summary": "The valence offsets were compared with published measurements on 103 pairs, whatever face was measured, and the conduction offsets on 40, many of them derived from measured gaps. They were 0.91 and 0.93 eV off (root mean square). Half of the valence offsets were within 0.38 eV, but 19 missed by over 1 eV, and the worst by 3.9 eV. Sorted afterwards, those with a face that is said to be made neutral by a partly filled plane, or with a warning of a field, did no better than predicting no change, and those with a gap of over 6 eV were about 1.2 eV off. The work and the dipole are unchecked. About a fifth of the library was added after this comparison: most of its magnets, ordered alloys and semimetals, every crystal of over 24 atoms, and those with Pr, Nd or a noble gas.", "properties": {"valence offset": {"bar": "missed, with a mean error in a change of 0.92 eV, against a bar of 0.35 and 1.76 for predicting no change", "least_change_taken_as_resolved": "0.95 eV"}, "conduction offset": {"bar": "missed, with a mean error in a change of 0.70 eV, against a bar of 0.35 and 1.42 for predicting no change", "least_change_taken_as_resolved": "0.95 eV"}}}, "known_limit": "Our DFT code often warns that a k-mesh, which is shifted off Γ, lacks the crystal's symmetry. For 107 bulk crystals with that warning, the HSE06 gaps were within 0.1 eV of VASP's. Its effect on the slabs is untested.", "warnings": ["Nothing tests how far the two crystals would react in time, or whether this interface could be grown. Other faces, endings or oxygen contents can give very different values."], "caution": "Some of these results are doubtful; see the notes after them.", "substrate": {"formula": "BiO2", "space_group": "C2/c", "lattice_lengths_A": [12.357, 5.165, 5.562], "face": "(100)", "cells_in_the_ending": 1, "outer_planes_before_relaxing": "Bi, O₂ at 1.1 Å, O₂ at 2.1 Å, Bi₂ at 2.9 Å (the cut goes through a plane of Bi₂, and leaves it partly filled, with Bi)", "on_the_relaxed_bare_face": "each element's outermost atom lies at a depth of 0.0 Å for Bi and 0.5 Å for O", "hse06_gap_eV": 2.31, "r2scan_rvv10_gap_without_spin_orbit_coupling_eV": 1.63, "spin_orbit_coupling_included": true, "bare_ionisation_energy_eV": 6.28, "bare_electron_affinity_eV": 3.97}, "film": {"formula": "InGaO3", "space_group": "P6_3/mmc", "lattice_lengths_A": [3.322, 3.322, 12.027], "face": "(0001)", "cells_in_the_ending": 2, "outer_planes_before_relaxing": "GaO, O₂ at 2.0 Å", "on_the_relaxed_bare_face": "each element's outermost atom lies at a depth of 0.0 Å for O, 0.6 Å for Ga and 3.4 Å for In", "note": "The lattice lengths are the unstrained crystal's, and the bare levels the strained film's.", "hse06_gap_eV": 3.3, "r2scan_rvv10_gap_without_spin_orbit_coupling_eV": 2.19, "spin_orbit_coupling_included": true, "bare_ionisation_energy_eV": 7.73, "bare_electron_affinity_eV": 4.44}, "fit": "6 cells of InGaO₃(0001) on 2 of BiO₂(100), with [01-10] along [001], in 57.5 Å² and 186 atoms; the film is strained by +3.7% and −3.3% in the plane and −0.1% along its normal", "values": {"valence_offset_eV": -0.25, "conduction_offset_eV": 0.74, "work_of_separation_J_per_m2": 1.13, "shortest_distance_across_A": 1.84, "interface_dipole_eV": 1.2, "alignment": "straddling (type I), with the lower conduction edge in BiO₂ and the higher valence edge in BiO₂"}, "standard_errors": {}, "definitions": {"valence_offset_eV": "The film's valence edge less the substrate's.", "conduction_offset_eV": "The film's conduction edge less the substrate's.", "work_of_separation_J_per_m2": "The energy to part the interface into two relaxed slabs, with the film still strained.", "shortest_distance_across_A": "The shortest distance between an atom of the substrate and one of the film.", "interface_dipole_eV": "How far joining raises the film's levels against the substrate's, from where a common vacuum level puts them."}, "search": ["the learned potential PET-MAD, with D3's dispersion, relaxed 32 placings, and has a work of separation of 1.12 J/m² for this one", "BiO₂ ends, before relaxing and in one cell of its face, in Bi, O₂ at 1.1 Å, O₂ at 2.1 Å, Bi₂ at 2.9 Å (the cut goes through a plane of Bi₂, and leaves it partly filled, with Bi)", "InGaO₃(0001) is made neutral by a partly filled outer plane, and ends, before relaxing and in 2 cells of its face, in GaO, O₂ at 2.0 Å"], "other_endings": [], "bonding": "shortest distance across 1.84 Å (Ga–O, the film's atom first); contacts within 1.17 times their covalent radii and 0.7 Å of both atoms' shortest: Ga–O 7.0 per nm² at 1.84–1.92 Å, O–Bi 7.0 per nm² at 2.17–2.40 Å", "structure": {"cell_A": [[0.0, 5.562, 0.0], [-10.33, 0.0, 0.0], [0.0, 0.0, 56.0]], "symbols": "Bi O O O O Bi Bi O O O O Bi Bi O O O O Bi Bi O O O O Bi Bi O O O O Bi Bi O O O O Bi Bi O O O O Bi Bi O O O O Bi Bi O O O O Bi Bi O O O O Bi Bi O O O O Bi Bi O O O O Bi Bi O O O O Bi Bi O O O O Bi Bi O O O O Bi Bi O O O O Bi Ga O O O In In O O Ga O Ga O O O In In O O Ga O Ga O O O In In O O O Ga Ga O O O In In O O Ga O Ga O O O In In O O Ga O Ga O O O In In O O O Ga Ga O O O In In O O Ga O Ga O O O In In O O Ga O Ga O O O In In O O O Ga", "substrate_atoms": 96, "positions_from_the_learned_potential_A": [[-1.47, 1.94, 7.18], [-0.53, 3.8, 7.65], [-4.76, 1.13, 7.71], [-2.16, 0.51, 8.79], [-2.81, 3.05, 8.68], [-1.23, 4.29, 9.51], [-3.93, 1.48, 9.56], [-0.32, 2.61, 10.44], [-4.78, 5.33, 10.4], [-2.14, 4.74, 11.31], [-3.04, 1.96, 11.37], [-3.8, 3.85, 12.45], [-1.36, 1.07, 12.45], [-3.02, 0.16, 13.54], [-2.14, 2.94, 13.54], [-4.83, 2.33, 14.52], [-0.33, 5.12, 14.52], [-3.87, 0.66, 15.38], [-1.29, 3.44, 15.38], [-2.92, 4.54, 16.24], [-2.25, 1.76, 16.24], [-4.73, 1.15, 17.21], [-0.44, 3.93, 17.21], [-1.22, 0.25, 18.31], [-3.95, 3.03, 18.31], [-0.44, 2.13, 19.4], [-4.73, 4.91, 19.4], [-2.25, 4.3, 20.38], [-2.92, 1.52, 20.38], [-1.29, 2.62, 21.24], [-3.87, 5.4, 21.24], [-0.33, 0.94, 22.1], [-4.83, 3.72, 22.1], [-2.14, 3.11, 23.07], [-3.02, 0.33, 23.07], [-3.8, 2.21, 24.17], [-1.36, 4.99, 24.17], [-3.05, 4.09, 25.26], [-2.17, 1.3, 25.24], [-4.86, 0.66, 26.28], [-0.27, 3.5, 26.43], [-3.88, 4.52, 27.1], [-1.22, 1.74, 27.01], [-2.84, 2.8, 27.85], [-2.33, 0.15, 27.9], [-4.9, 5.12, 28.8], [-1.12, 1.97, 29.93], [-3.38, 0.96, 29.8], [-6.63, 1.94, 7.18], [-5.7, 3.8, 7.65], [-9.93, 1.13, 7.71], [-7.32, 0.51, 8.79], [-7.97, 3.05, 8.68], [-6.4, 4.29, 9.51], [-9.1, 1.48, 9.56], [-5.49, 2.61, 10.44], [-9.95, 5.33, 10.4], [-7.3, 4.74, 11.31], [-8.21, 1.96, 11.37], [-8.97, 3.85, 12.45], [-6.53, 1.07, 12.45], [-8.19, 0.16, 13.54], [-7.31, 2.94, 13.54], [-10.0, 2.33, 14.52], [-5.5, 5.12, 14.52], [-9.04, 0.66, 15.38], [-6.46, 3.44, 15.38], [-8.08, 4.54, 16.24], [-7.41, 1.76, 16.24], [-9.89, 1.15, 17.21], [-5.6, 3.93, 17.21], [-6.38, 0.25, 18.31], [-9.11, 3.03, 18.31], [-5.6, 2.13, 19.4], [-9.89, 4.91, 19.4], [-7.41, 4.3, 20.38], [-8.08, 1.52, 20.38], [-6.46, 2.62, 21.24], [-9.04, 5.4, 21.24], [-5.5, 0.94, 22.1], [-10.0, 3.72, 22.1], [-7.31, 3.11, 23.07], [-8.19, 0.33, 23.07], [-8.97, 2.21, 24.17], [-6.53, 4.99, 24.17], [-8.09, 4.03, 25.37], [-7.38, 1.28, 25.43], [-10.09, 0.59, 25.72], [-5.54, 3.45, 26.33], [-9.02, 4.81, 27.02], [-6.36, 1.78, 27.28], [-8.28, 3.2, 28.35], [-7.52, 0.27, 28.1], [-10.13, 0.69, 28.17], [-5.37, 2.26, 29.14], [-9.55, 1.08, 30.22], [-10.13, 2.33, 48.18], [-1.52, 2.29, 48.82], [-1.52, 5.47, 46.31], [-10.12, 2.62, 46.39], [-10.12, 4.57, 45.35], [-1.52, 1.7, 45.2], [-3.24, 0.85, 44.2], [-1.52, 3.6, 44.26], [-3.24, 0.77, 42.28], [-10.13, 4.43, 42.28], [-1.52, 3.55, 42.28], [-1.52, 1.65, 42.28], [-3.24, 0.83, 40.33], [-1.52, 3.61, 40.33], [-10.13, 4.51, 39.27], [-1.52, 1.73, 39.27], [-1.52, 5.41, 38.22], [-10.13, 2.63, 38.22], [-1.52, 5.47, 36.27], [-10.13, 4.59, 36.27], [-10.13, 2.69, 36.27], [-1.52, 1.81, 36.27], [-1.53, 5.38, 34.34], [-10.12, 2.58, 34.36], [-10.11, 4.48, 33.38], [-1.55, 1.7, 33.34], [-3.24, 0.85, 32.22], [-1.44, 3.58, 32.33], [-10.04, 4.52, 30.07], [-1.37, 3.71, 30.48], [-3.24, 2.33, 48.18], [-4.96, 2.29, 48.82], [-4.96, 5.47, 46.31], [-3.24, 2.62, 46.39], [-3.24, 4.57, 45.35], [-4.96, 1.7, 45.2], [-6.68, 0.85, 44.2], [-4.96, 3.6, 44.26], [-6.68, 0.77, 42.28], [-3.24, 4.43, 42.28], [-4.96, 3.55, 42.28], [-4.96, 1.65, 42.28], [-6.68, 0.83, 40.33], [-4.96, 3.61, 40.33], [-3.24, 4.51, 39.27], [-4.96, 1.73, 39.27], [-4.96, 5.41, 38.22], [-3.24, 2.63, 38.22], [-4.96, 5.47, 36.27], [-3.24, 4.59, 36.27], [-3.24, 2.69, 36.27], [-4.96, 1.81, 36.27], [-4.96, 5.37, 34.29], [-3.26, 2.65, 34.33], [-3.26, 4.52, 33.24], [-4.99, 1.72, 33.3], [-6.73, 0.95, 32.33], [-4.83, 3.52, 32.08], [-3.02, 4.38, 30.24], [-5.1, 3.81, 30.18], [-6.68, 2.33, 48.18], [-8.4, 2.29, 48.82], [-8.4, 5.47, 46.31], [-6.68, 2.62, 46.39], [-6.68, 4.57, 45.35], [-8.4, 1.7, 45.2], [-10.12, 0.85, 44.2], [-8.4, 3.6, 44.26], [-10.13, 0.77, 42.28], [-6.68, 4.43, 42.28], [-8.4, 3.55, 42.28], [-8.4, 1.65, 42.28], [-10.13, 0.83, 40.33], [-8.4, 3.61, 40.33], [-6.68, 4.51, 39.27], [-8.4, 1.73, 39.27], [-8.4, 5.41, 38.22], [-6.68, 2.63, 38.22], [-8.4, 5.47, 36.27], [-6.68, 4.59, 36.27], [-6.68, 2.69, 36.27], [-8.4, 1.81, 36.27], [-8.39, 5.33, 34.31], [-6.67, 2.78, 34.3], [-6.68, 4.52, 32.96], [-8.36, 1.72, 33.43], [-10.16, 0.78, 32.3], [-8.62, 3.41, 32.1], [-6.75, 4.48, 30.67], [-8.28, 3.74, 30.2]], "relaxed_positions_A": [[-1.47, 1.94, 7.18], [-0.53, 3.8, 7.65], [-4.76, 1.13, 7.71], [-2.16, 0.51, 8.79], [-2.81, 3.05, 8.68], [-1.23, 4.29, 9.51], [-3.93, 1.48, 9.56], [-0.32, 2.61, 10.44], [-4.78, 5.33, 10.4], [-2.14, 4.74, 11.31], [-3.04, 1.96, 11.37], [-3.8, 3.85, 12.45], [-1.36, 1.07, 12.45], [-3.02, 0.16, 13.54], [-2.14, 2.94, 13.54], [-4.83, 2.33, 14.52], [-0.33, 5.12, 14.52], [-3.87, 0.66, 15.38], [-1.29, 3.44, 15.38], [-2.92, 4.54, 16.24], [-2.25, 1.76, 16.24], [-4.73, 1.15, 17.21], [-0.44, 3.93, 17.21], [-1.22, 0.25, 18.31], [-3.95, 3.03, 18.31], [-0.44, 2.13, 19.4], [-4.73, 4.91, 19.4], [-2.25, 4.3, 20.38], [-2.92, 1.52, 20.38], [-1.29, 2.62, 21.24], [-3.87, 5.4, 21.24], [-0.33, 0.94, 22.1], [-4.83, 3.72, 22.1], [-2.14, 3.11, 23.07], [-3.02, 0.33, 23.07], [-3.8, 2.21, 24.17], [-1.36, 4.99, 24.17], [-3.05, 4.09, 25.25], [-2.16, 1.3, 25.23], [-4.87, 0.63, 26.27], [-0.25, 3.47, 26.4], [-3.88, 4.5, 27.09], [-1.22, 1.73, 27.0], [-2.82, 2.8, 27.83], [-2.33, 0.14, 27.89], [-4.9, 5.09, 28.79], [-1.13, 1.95, 29.93], [-3.37, 0.94, 29.81], [-6.63, 1.94, 7.18], [-5.7, 3.8, 7.65], [-9.93, 1.13, 7.71], [-7.32, 0.51, 8.79], [-7.97, 3.05, 8.68], [-6.4, 4.29, 9.51], [-9.1, 1.48, 9.56], [-5.49, 2.61, 10.44], [-9.95, 5.33, 10.4], [-7.3, 4.74, 11.31], [-8.21, 1.96, 11.37], [-8.97, 3.85, 12.45], [-6.53, 1.07, 12.45], [-8.19, 0.16, 13.54], [-7.31, 2.94, 13.54], [-10.0, 2.33, 14.52], [-5.5, 5.12, 14.52], [-9.04, 0.66, 15.38], [-6.46, 3.44, 15.38], [-8.08, 4.54, 16.24], [-7.41, 1.76, 16.24], [-9.89, 1.15, 17.21], [-5.6, 3.93, 17.21], [-6.38, 0.25, 18.31], [-9.11, 3.03, 18.31], [-5.6, 2.13, 19.4], [-9.89, 4.91, 19.4], [-7.41, 4.3, 20.38], [-8.08, 1.52, 20.38], [-6.46, 2.62, 21.24], [-9.04, 5.4, 21.24], [-5.5, 0.94, 22.1], [-10.0, 3.72, 22.1], [-7.31, 3.11, 23.07], [-8.19, 0.33, 23.07], [-8.97, 2.21, 24.17], [-6.53, 4.99, 24.17], [-8.08, 4.03, 25.36], [-7.37, 1.28, 25.42], [-10.1, 0.56, 25.69], [-5.51, 3.41, 26.3], [-9.03, 4.81, 27.01], [-6.36, 1.77, 27.27], [-8.29, 3.22, 28.33], [-7.49, 0.23, 28.06], [-10.1, 0.74, 28.15], [-5.38, 2.23, 29.12], [-9.56, 1.06, 30.23], [-10.13, 2.33, 48.16], [-1.53, 2.28, 48.8], [-1.52, 5.46, 46.29], [-10.13, 2.61, 46.37], [-10.13, 4.56, 45.33], [-1.52, 1.69, 45.18], [-3.24, 0.85, 44.18], [-1.52, 3.6, 44.24], [-3.25, 0.77, 42.26], [-10.13, 4.43, 42.26], [-1.52, 3.55, 42.26], [-1.52, 1.64, 42.26], [-3.25, 0.82, 40.31], [-1.52, 3.6, 40.31], [-10.13, 4.5, 39.26], [-1.52, 1.72, 39.26], [-1.52, 5.41, 38.2], [-10.13, 2.63, 38.2], [-1.52, 5.46, 36.25], [-10.13, 4.59, 36.25], [-10.13, 2.68, 36.25], [-1.52, 1.8, 36.25], [-1.54, 5.37, 34.33], [-10.13, 2.56, 34.35], [-10.12, 4.47, 33.38], [-1.56, 1.68, 33.33], [-3.25, 0.83, 32.2], [-1.45, 3.56, 32.32], [-10.05, 4.52, 30.04], [-1.36, 3.69, 30.48], [-3.25, 2.33, 48.16], [-4.97, 2.28, 48.8], [-4.97, 5.46, 46.29], [-3.24, 2.61, 46.37], [-3.25, 4.56, 45.33], [-4.97, 1.69, 45.18], [-6.69, 0.85, 44.18], [-4.97, 3.6, 44.24], [-6.69, 0.77, 42.26], [-3.25, 4.43, 42.26], [-4.97, 3.55, 42.26], [-4.97, 1.64, 42.26], [-6.69, 0.82, 40.31], [-4.97, 3.6, 40.31], [-3.25, 4.5, 39.26], [-4.97, 1.72, 39.26], [-4.97, 5.41, 38.2], [-3.25, 2.63, 38.2], [-4.97, 5.46, 36.25], [-3.25, 4.59, 36.25], [-3.25, 2.68, 36.25], [-4.97, 1.8, 36.25], [-4.97, 5.35, 34.27], [-3.27, 2.63, 34.31], [-3.27, 4.5, 33.22], [-5.0, 1.71, 33.28], [-6.74, 0.94, 32.3], [-4.83, 3.5, 32.04], [-3.0, 4.38, 30.23], [-5.13, 3.78, 30.16], [-6.69, 2.33, 48.16], [-8.41, 2.28, 48.8], [-8.41, 5.46, 46.29], [-6.69, 2.61, 46.37], [-6.69, 4.56, 45.33], [-8.41, 1.69, 45.18], [-10.13, 0.85, 44.18], [-8.41, 3.6, 44.24], [-10.13, 0.77, 42.26], [-6.69, 4.43, 42.26], [-8.41, 3.55, 42.26], [-8.41, 1.64, 42.26], [-10.13, 0.82, 40.31], [-8.41, 3.6, 40.31], [-6.69, 4.5, 39.26], [-8.41, 1.72, 39.26], [-8.41, 5.41, 38.2], [-6.69, 2.63, 38.2], [-8.41, 5.46, 36.25], [-6.69, 4.59, 36.25], [-6.69, 2.68, 36.25], [-8.41, 1.8, 36.25], [-8.4, 5.32, 34.3], [-6.67, 2.77, 34.29], [-6.68, 4.51, 32.95], [-8.36, 1.71, 33.42], [-10.17, 0.76, 32.28], [-8.65, 3.38, 32.07], [-6.78, 4.46, 30.64], [-8.31, 3.72, 30.19]], "largest_force_eV_per_A": 0.041}, "notes_on_the_results": {"warnings": ["BiO₂'s bare levels, and so the dipole, are those of its partly filled plane, and may be far from a real surface's. So may the line-up, where the crystals hardly bond.", "InGaO₃'s bare levels, and so the dipole, are those of its partly filled plane, and may be far from a real surface's. So may the line-up, where the crystals hardly bond.", "The joined cell has rearranged, moving an atom of O in BiO₂ by 1.5 Å, and another search could end elsewhere."]}, "run_times": ["structure search with the learned potential PET-MAD and D3 (186 atoms): 444 s on 16 vCPUs (AMD EPYC).", "r²SCAN+rVV10 potentials and edges of a bulk crystal in our DFT code, 2 runs (10 to 12 atoms): 6 to 20 s each on 16 vCPUs (AMD EPYC).", "HSE06 band edges of a bulk crystal in our DFT code, 2 runs (10 to 12 atoms): 8 to 13 s each on 16 vCPUs (AMD EPYC).", "r²SCAN+rVV10 relaxation of a slab in our DFT code, 3 runs (90 to 186 atoms): 77 to 668 s each on 16 vCPUs (AMD EPYC, Intel Xeon).", "r²SCAN+rVV10 single point of a slab in our DFT code, 3 runs (90 to 186 atoms): 31 to 173 s each on 16 vCPUs (AMD EPYC)."]}